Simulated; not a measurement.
{"property": "energy of slip along a plane", "host": "MoC", "host_structure": "WC-type", "slip": "slip by 1/3[1 1 -2 0] on (0 0 0 1)", "series": ["The slip by 1/3[1 1 -2 0] on (0 0 0 1) in WC-type crystals", "Slip in WC-type MoC"], "definition": "It's the generalised stacking-fault energy: the excess over the perfect crystal, for each unit of area, as the crystal above a plane slips on that below. Its highest value is the unstable fault energy, and isn't a dislocation's Peierls barrier. On the straight path the atoms and the cell relax only along the normal. Its second half mirrors its first. On the free path they also relax sideways, at right angles to the vector. No atom relaxes along the vector, and the plane keeps its smallest cell, so a lower route may exist. This slip was chosen for its wide gap and short vector, and needn't be one that the crystal uses.", "method": "r²SCAN, with plane waves and PAW, in a leaning periodic cell of 16 atoms with no vacuum, and one slip plane in its 23 Å. The learned potential PET-MAD mapped 121 shifts, up to 1.0 Å to either side of the straight path. Its lowest route gave the free path's starts. The plane waves faded out smoothly about a cutoff of 450 eV, with Gaussian smearing of 0.2 eV, and energies are taken to zero width. It was relaxed on 11×11×1 (generalised) k-points, and its energy is on 19×19×2 (generalised). The DFT code's search for lower electronic states ran on each final structure, and included magnetic ones. PBEsol, RPBE and LDA repeated the highest points as single points on r²SCAN's structures, at 390, 390 and 390 eV. The structures were scaled by 0.994 for PBEsol, 1.006 for RPBE and 0.989 for LDA, which brings the pure host to that functional's own volume. There is no spin–orbit coupling, and no vibration or temperature. Neighbours are listed out to 2.68 Å, or to 1.22 times the nearest one's distance if that is more.", "known_errors": "The energy of slip hasn't been checked against measurements. Cells half as long again moved six curves' tops by 0.3% on average. A search on a wider grid, with about four times the points, found no lower unbroken path for any of 20 curves drawn at random.", "geometry_r2SCAN": {"vector_in_the_printed_cells_ang": [-2.912, 0.0, 0.0], "its_length_ang": 2.912, "gap_between_the_atomic_planes_ang": 1.409}, "straight_path": {"highest_energy_mJ_per_m2": {"r2SCAN": 3768, "PBEsol": 3924, "RPBE": 3488, "LDA": 4047}, "agreement": "The methods agree on the sign. They span 559, or 15% of their mean size.", "its_share_of_the_vector": 0.5, "steepest_slope_r2SCAN_GPa": 46.62, "curve_r2SCAN": {"share_of_the_vector": [0.1, 0.2, 0.3, 0.4, 0.5], "energy_mJ_per_m2": [644, 1950, 2983, 3575, 3768], "restoring_stress_GPa": [39.83, 43.22, 27.49, 13.18, 0.0], "expansion_along_the_normal_ang": [0.03, 0.09, 0.15, 0.18, 0.18], "shortest_distance_across_the_plane_ang": ["Mo–C 2.05", "Mo–C 2.01", "Mo–C 1.98", "Mo–C 1.95", "Mo–C 1.94"]}, "at_the_highest_point_r2SCAN": {"on_the_coarser_mesh_mJ_per_m2": 3804, "nearest_inequivalent_atoms": [{"element": "Mo", "height_ang": -3.69, "neighbours_ang": "3 C at 2.192, 3 C at 2.198", "bader_charge_e": 1.33}, {"element": "C", "height_ang": -2.27, "neighbours_ang": "3 Mo at 2.188, 3 Mo at 2.198", "bader_charge_e": -1.36}, {"element": "Mo", "height_ang": -0.87, "neighbours_ang": "1 C at 1.939, 3 C at 2.188", "bader_charge_e": 1.24}, {"element": "C", "height_ang": 0.87, "neighbours_ang": "1 Mo at 1.939, 3 Mo at 2.087", "bader_charge_e": -1.28}, {"element": "Mo", "height_ang": 2.11, "neighbours_ang": "3 C at 2.087, 3 C at 2.223", "bader_charge_e": 1.37}, {"element": "C", "height_ang": 3.57, "neighbours_ang": "3 Mo at 2.169, 3 Mo at 2.223", "bader_charge_e": -1.32}], "cell_ang": [[2.911, 0.0, 0.0], [1.456, 2.521, 0.0], [-1.456, 0.0, 22.721]], "atoms_ang": ["C 2.911 1.681 0.771", "Mo 0.000 0.000 2.176", "C 2.911 1.681 3.588", "Mo 0.000 0.000 4.994", "C 2.911 1.681 6.405", "Mo 0.000 0.000 7.812", "C 2.911 1.681 9.228", "Mo 0.000 0.000 10.629", "C 1.456 1.681 12.377", "Mo 1.456 0.000 13.614", "C 1.456 1.681 15.069", "Mo 1.456 0.000 16.439", "C 1.456 1.681 17.864", "Mo 1.456 0.000 19.261", "C 1.456 1.681 20.677", "Mo 1.456 0.000 22.079"]}}, "free_path": {"highest_energy_mJ_per_m2": {"r2SCAN": 2231, "PBEsol": 2231, "RPBE": 2034, "LDA": 2294}, "agreement": "The methods agree on the sign. They span 260, or 12% of their mean size.", "its_share_of_the_vector": 0.3, "curve_r2SCAN": {"share_of_the_vector": [0.1, 0.2, 0.3, 0.4, 0.5, 0.6, 0.7, 0.8, 0.9], "energy_mJ_per_m2": [620, 1744, 2231, 1785, 1441, 1785, 2231, 1744, 620], "restoring_stress_GPa": [36.92, 33.24, -3.79, -19.63, 0.0, 19.63, 3.79, -33.24, -36.92], "expansion_along_the_normal_ang": [0.02, 0.06, 0.0, -0.09, -0.12, -0.09, 0.0, 0.06, 0.02], "move_to_the_side_ang": [0.06, 0.22, 0.53, 0.75, 0.84, 0.75, 0.53, 0.22, 0.06], "shortest_distance_across_the_plane_ang": ["Mo–C 2.07", "Mo–C 2.06", "Mo–C 2.11", "Mo–C 2.06", "Mo–C 2.17", "Mo–C 2.06", "Mo–C 2.11", "Mo–C 2.06", "Mo–C 2.07"]}, "at_the_highest_point_r2SCAN": {"on_the_coarser_mesh_mJ_per_m2": 2242, "nearest_inequivalent_atoms": [{"element": "Mo", "height_ang": -3.57, "neighbours_ang": "1 C at 2.187, 5 C at 2.194", "bader_charge_e": 1.33}, {"element": "C", "height_ang": -2.16, "neighbours_ang": "2 Mo at 2.174, 3 Mo at 2.196, 1 Mo at 2.219", "bader_charge_e": -1.35}, {"element": "Mo", "height_ang": -0.76, "neighbours_ang": "1 C at 2.109, 1 C at 2.115, 2 C at 2.174, 1 C at 2.219", "bader_charge_e": 1.35}, {"element": "C", "height_ang": 0.76, "neighbours_ang": "1 Mo at 2.099, 1 Mo at 2.109, 1 Mo at 2.115, 2 Mo at 2.124", "bader_charge_e": -1.37}, {"element": "Mo", "height_ang": 2.04, "neighbours_ang": "1 C at 2.099, 2 C at 2.124, 2 C at 2.213, 1 C at 2.221", "bader_charge_e": 1.36}, {"element": "C", "height_ang": 3.49, "neighbours_ang": "2 Mo at 2.172, 1 Mo at 2.181, 2 Mo at 2.213, 1 Mo at 2.221", "bader_charge_e": -1.33}], "cell_ang": [[2.911, 0.0, 0.0], [1.456, 2.521, 0.0], [-0.873, -0.526, 22.537]], "atoms_ang": ["C 2.911 1.640 0.698", "Mo 0.000 -0.041 2.101", "C 2.911 1.640 3.516", "Mo 0.000 -0.042 4.918", "C 2.911 1.638 6.336", "Mo 0.000 -0.038 7.740", "C 2.911 1.643 9.153", "Mo 0.000 -0.077 10.554", "C 2.038 1.095 12.075", "Mo 3.494 1.956 13.359", "C 2.038 1.122 14.803", "Mo 3.494 1.956 16.184", "C 2.038 1.115 17.605", "Mo 3.494 1.955 19.003", "C 2.038 1.114 20.419", "Mo 3.494 1.955 21.820"]}}, "perfect_crystal_r2SCAN": {"space_group": "P-6m2 (187)", "unstrained_cell_to_which_the_indices_refer": {"a_ang": 2.912, "b_ang": 2.912, "c_ang": 2.817, "alpha": 90.0, "beta": 90.0, "gamma": 120.0}, "bulk_modulus_at_fixed_shape_and_sites_GPa": 365, "atoms": [{"element": "C", "neighbours_ang": "6 Mo at 2.193", "bader_charge_e": -1.34}, {"element": "Mo", "neighbours_ang": "6 C at 2.193", "bader_charge_e": 1.34}]}, "run_times": ["r²SCAN relaxation of the perfect crystal, in the DFT code (2 atoms): 25 s on 8 vCPUs (AMD EPYC).", "a search of paths of slip on the learned potential PET-MAD (10 atoms): 27 s on 16 vCPUs (Intel Xeon).", "r²SCAN single points of the perfect crystal, in the DFT code (16 atoms): 55 s on 8 vCPUs (AMD EPYC 9755).", "r²SCAN relaxations and single points along a slip, in the DFT code, 3 runs (16 atoms): 1,032 to 2,284 s each on 16 vCPUs (AMD EPYC 9755, Intel Xeon).", "PBEsol search for the perfect crystal's volume, in the DFT code (2 atoms): 7 s on 8 vCPUs (AMD EPYC).", "PBEsol single points on r²SCAN's structures, in the DFT code (16 atoms): 236 s on 16 vCPUs (Intel Xeon).", "RPBE search for the perfect crystal's volume, in the DFT code (2 atoms): 6 s on 8 vCPUs (AMD EPYC).", "RPBE single points on r²SCAN's structures, in the DFT code (16 atoms): 207 s on 16 vCPUs (Intel Xeon).", "LDA search for the perfect crystal's volume, in the DFT code (2 atoms): 6 s on 8 vCPUs (AMD EPYC).", "LDA single points on r²SCAN's structures, in the DFT code (16 atoms): 86 s on 16 vCPUs (AMD EPYC)."]}